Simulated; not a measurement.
{"material": "Pna2₁ LiB₃O₅(210) on C2/c BiO₂(100)", "family": "junctions of semiconductors and insulators", "design": {"substrate": "BiO2", "film": "LiB3O5", "fit": 1}, "method": "One abrupt interface between two stoichiometric slabs in vacuum, at 0 K, with the film strained to the substrate. Indices are on the axes of each space group's standard setting. Each crystal was relaxed beforehand in r²SCAN+rVV10 in VASP. The learned potential PET-MAD ranked its faces and endings, and with D3 chose the arrangement, and but for magnetic metals and some other magnets set the film's thinning and inner displacements and each slab's far face, which DFT holds as they are. r²SCAN+rVV10 in our DFT code (PAW, 480 eV, dipole correction) relaxed up to 6 Å on each side of the interface, and the same atoms of each slab alone, for up to three pairs of endings. The values are those of the pair with the highest work of separation less the cost of its two cuts, which is the potential's less what the bare slabs gain in DFT. Band edges are those of the unstrained bulk crystals in HSE06, plus any spin–orbit shift from r²SCAN in VASP, lined up by the atoms' potentials in each slab's middle, and followed to the interface along any field there.", "check_against_measurements": {"summary": "The valence offsets were compared with published measurements on 103 pairs, whatever face was measured, and the conduction offsets on 40, many of them derived from measured gaps. They were 0.91 and 0.93 eV off (root mean square). Half of the valence offsets were within 0.38 eV, but 19 missed by over 1 eV, and the worst by 3.9 eV. Sorted afterwards, those with a face that is said to be made neutral by a partly filled plane, or with a warning of a field, did no better than predicting no change, and those with a gap of over 6 eV were about 1.2 eV off. The work and the dipole are unchecked. About a fifth of the library was added after this comparison: most of its magnets, ordered alloys and semimetals, every crystal of over 24 atoms, and those with Pr, Nd or a noble gas.", "properties": {"valence offset": {"bar": "missed, with a mean error in a change of 0.92 eV, against a bar of 0.35 and 1.76 for predicting no change", "least_change_taken_as_resolved": "0.95 eV"}, "conduction offset": {"bar": "missed, with a mean error in a change of 0.70 eV, against a bar of 0.35 and 1.42 for predicting no change", "least_change_taken_as_resolved": "0.95 eV"}}}, "warnings": ["Only those faces of LiB₃O₅ that have small cells were tried, so it may have one of lower energy.", "Nothing tests whether the two crystals would react, or whether this interface could be grown. Other faces, endings or oxygen contents can give very different values."], "caution": "Some of these results are doubtful; see the notes after them.", "substrate": {"formula": "BiO2", "space_group": "C2/c", "lattice_lengths_A": [12.357, 5.165, 5.562], "face": "(100)", "cells_in_the_ending": 1, "outer_planes_before_relaxing": "Bi, O₂ at 1.1 Å, O₂ at 2.1 Å, Bi₂ at 2.9 Å", "hse06_gap_eV": 2.31, "r2scan_rvv10_gap_without_spin_orbit_coupling_eV": 1.63, "spin_orbit_coupling_included": true, "bare_ionisation_energy_eV": 6.28, "bare_electron_affinity_eV": 3.97}, "film": {"formula": "LiB3O5", "space_group": "Pna2_1", "lattice_lengths_A": [8.302, 7.328, 5.168], "face": "(210)", "cells_in_the_ending": 1, "outer_planes_before_relaxing": "BO, LiO₂ at 0.4 Å, BO at 0.8 Å, LiBO₃ at 1.2 Å", "note": "The lattice lengths are the unstrained crystal's, and the bare levels the strained film's.", "hse06_gap_eV": 8.42, "r2scan_rvv10_gap_without_spin_orbit_coupling_eV": 7.15, "spin_orbit_coupling_included": false, "bare_ionisation_energy_eV": 9.22, "bare_electron_affinity_eV": 0.8}, "fit": "1 cell of LiB₃O₅(210) on 3 of BiO₂(100), with [001] along [010], in 86.2 Å² and 324 atoms; the film is strained by −0.1% and −0.9% in the plane and +0.6% along its normal", "values": {"valence_offset_eV": -0.85, "conduction_offset_eV": 5.26, "work_of_separation_J_per_m2": 0.53, "shortest_distance_across_A": 1.47, "interface_dipole_eV": 2.09, "alignment": "straddling (type I), with the lower conduction edge in BiO₂ and the higher valence edge in BiO₂"}, "standard_errors": {}, "definitions": {"valence_offset_eV": "The film's valence edge less the substrate's.", "conduction_offset_eV": "The film's conduction edge less the substrate's.", "work_of_separation_J_per_m2": "The energy to part the interface into two relaxed slabs, with the film still strained.", "shortest_distance_across_A": "The shortest distance between an atom of the substrate and one of the film.", "interface_dipole_eV": "How far joining raises the film's levels against the substrate's, from where a common vacuum level puts them."}, "search": ["the learned potential PET-MAD, with D3's dispersion, relaxed 32 placings, and has a work of separation of 0.58 J/m² for this one", "BiO₂ ends, before relaxing and in one cell of its face, in Bi, O₂ at 1.1 Å, O₂ at 2.1 Å, Bi₂ at 2.9 Å", "LiB₃O₅ ends, before relaxing and in one cell of its face, in BO, LiO₂ at 0.4 Å, BO at 0.8 Å, LiBO₃ at 1.2 Å"], "other_endings": [], "bonding": "shortest distance across 1.47 Å (B–O, the film's atom first); contacts within 1.17 times their covalent radii and 0.7 Å of both atoms' shortest: B–O 1.2 per nm² at 1.47 Å, Li–O 2.3 per nm² at 1.91–2.04 Å, O–Bi 1.2 per nm² at 2.48 Å", "structure": {"cell_A": [[5.165, 0.0, 0.0], [0.0, 16.687, 0.0], [0.0, 0.0, 56.0]], "symbols": "Bi O O O O Bi Bi O O O O Bi Bi O O O O Bi Bi O O O O Bi Bi O O O O Bi Bi O O O O Bi Bi O O O O Bi Bi O O O O Bi Bi O O O O Bi Bi O O O O Bi Bi O O O O Bi Bi O O O O Bi Bi O O O O Bi Bi O O O O Bi Bi O O O O Bi Bi O O O O Bi Bi O O O O Bi Bi O O O O Bi Bi O O O O Bi Bi O O O O Bi Bi O O O O Bi Bi O O O O Bi Bi O O O O Bi Bi O O O O Bi O B O Li O O B Li O O O B B O O O B B B B O O O B B O O O Li B O O Li O B O O B O Li O O B Li O O O B B O O O B B B B O O O B B O O O Li B O O Li O B O O B O Li O O B Li O O O B B O O O B B B B O O O B B O O O Li B O O Li O B O O B O Li O O B Li O O O B B O O O B B B B O O O B B O O O Li B O O Li O B O O B O Li O O B Li O O O B B O O O B B B B O O O B B O O O Li B O O Li O B O", "substrate_atoms": 144, "positions_from_the_learned_potential_A": [[3.7, 1.94, 7.17], [4.63, 3.8, 7.64], [0.4, 1.13, 7.7], [3.01, 0.51, 8.78], [2.36, 3.05, 8.66], [3.93, 4.29, 9.49], [1.23, 1.48, 9.54], [4.84, 2.61, 10.43], [0.38, 5.33, 10.38], [3.03, 4.74, 11.3], [2.12, 1.96, 11.36], [1.36, 3.85, 12.44], [3.8, 1.07, 12.44], [2.14, 0.16, 13.53], [3.02, 2.94, 13.53], [0.33, 2.33, 14.51], [4.83, 5.12, 14.51], [1.29, 0.66, 15.37], [3.87, 3.44, 15.37], [2.25, 4.54, 16.22], [2.92, 1.76, 16.22], [0.44, 1.15, 17.2], [4.73, 3.93, 17.2], [3.95, 0.25, 18.29], [1.22, 3.03, 18.29], [4.73, 2.13, 19.39], [0.44, 4.91, 19.39], [2.92, 4.3, 20.36], [2.25, 1.52, 20.36], [3.87, 2.62, 21.22], [1.29, 5.4, 21.22], [4.83, 0.94, 22.08], [0.33, 3.72, 22.08], [3.02, 3.11, 23.06], [2.14, 0.33, 23.06], [1.36, 2.21, 24.15], [3.8, 4.99, 24.15], [2.16, 4.08, 25.32], [3.07, 1.33, 25.27], [0.36, 0.68, 26.49], [4.84, 3.5, 26.25], [1.26, 4.61, 27.14], [3.89, 1.85, 27.11], [2.25, 2.91, 27.96], [2.78, 0.25, 27.99], [0.48, 5.11, 29.01], [4.8, 2.22, 28.96], [1.5, 1.4, 29.61], [3.7, 7.5, 7.17], [4.63, 9.36, 7.64], [0.4, 6.69, 7.7], [3.01, 6.08, 8.78], [2.36, 8.61, 8.66], [3.93, 9.85, 9.49], [1.23, 7.04, 9.54], [4.84, 8.17, 10.43], [0.38, 10.89, 10.38], [3.03, 10.31, 11.3], [2.12, 7.52, 11.36], [1.36, 9.41, 12.44], [3.8, 6.63, 12.44], [2.14, 5.73, 13.53], [3.02, 8.51, 13.53], [0.33, 7.9, 14.51], [4.83, 10.68, 14.51], [1.29, 6.22, 15.37], [3.87, 9.0, 15.37], [2.25, 10.1, 16.22], [2.92, 7.32, 16.22], [0.44, 6.71, 17.2], [4.73, 9.49, 17.2], [3.95, 5.81, 18.29], [1.22, 8.59, 18.29], [4.73, 7.69, 19.39], [0.44, 10.47, 19.39], [2.92, 9.86, 20.36], [2.25, 7.08, 20.36], [3.87, 8.18, 21.22], [1.29, 10.96, 21.22], [4.83, 6.5, 22.08], [0.33, 9.28, 22.08], [3.02, 8.67, 23.06], [2.14, 5.89, 23.06], [1.36, 7.77, 24.15], [3.8, 10.55, 24.15], [2.14, 9.64, 25.26], [3.01, 6.86, 25.24], [0.3, 6.23, 26.18], [4.76, 9.08, 26.14], [1.21, 10.12, 27.03], [3.88, 7.38, 27.03], [2.09, 8.36, 27.79], [2.78, 5.83, 27.98], [0.37, 10.72, 28.77], [4.67, 7.82, 28.84], [1.34, 7.1, 29.51], [3.7, 13.06, 7.17], [4.63, 14.92, 7.64], [0.4, 12.25, 7.7], [3.01, 11.64, 8.78], [2.36, 14.17, 8.66], [3.93, 15.41, 9.49], [1.23, 12.6, 9.54], [4.84, 13.74, 10.43], [0.38, 16.45, 10.38], [3.03, 15.87, 11.3], [2.12, 13.08, 11.36], [1.36, 14.97, 12.44], [3.8, 12.19, 12.44], [2.14, 11.29, 13.53], [3.02, 14.07, 13.53], [0.33, 13.46, 14.51], [4.83, 16.24, 14.51], [1.29, 11.78, 15.37], [3.87, 14.56, 15.37], [2.25, 15.67, 16.22], [2.92, 12.88, 16.22], [0.44, 12.27, 17.2], [4.73, 15.06, 17.2], [3.95, 11.37, 18.29], [1.22, 14.15, 18.29], [4.73, 13.25, 19.39], [0.44, 16.03, 19.39], [2.92, 15.42, 20.36], [2.25, 12.64, 20.36], [3.87, 13.74, 21.22], [1.29, 16.52, 21.22], [4.83, 12.07, 22.08], [0.33, 14.85, 22.08], [3.02, 14.24, 23.06], [2.14, 11.46, 23.06], [1.36, 13.33, 24.15], [3.8, 16.12, 24.15], [2.15, 15.24, 25.31], [3.05, 12.45, 25.22], [0.34, 11.81, 26.06], [4.78, 14.68, 26.28], [1.29, 15.62, 27.18], [3.96, 12.88, 27.02], [2.18, 13.84, 27.8], [2.79, 11.34, 27.91], [0.98, 15.87, 29.41], [4.8, 13.36, 28.8], [1.41, 12.44, 29.41], [2.61, 14.91, 48.83], [3.04, 8.03, 48.37], [2.43, 6.86, 48.72], [0.31, 2.81, 47.65], [2.33, 9.22, 48.44], [1.84, 12.73, 48.12], [1.74, 14.15, 48.29], [3.86, 15.95, 48.01], [0.93, 0.92, 47.59], [0.68, 5.5, 47.85], [4.25, 8.02, 47.72], [1.05, 12.04, 47.29], [1.62, 6.46, 47.67], [0.54, 14.66, 47.64], [2.24, 2.83, 47.31], [3.87, 4.53, 47.24], [2.43, 9.99, 47.34], [2.09, 1.45, 47.27], [4.82, 13.89, 46.92], [4.84, 5.39, 46.91], [1.39, 10.76, 46.88], [5.03, 12.52, 46.76], [3.18, 0.67, 46.78], [4.35, 8.78, 46.58], [3.19, 3.52, 46.46], [1.75, 7.12, 46.48], [3.51, 9.91, 46.48], [3.81, 14.53, 46.33], [1.05, 16.18, 46.34], [4.13, 1.26, 45.94], [4.25, 2.62, 45.94], [4.84, 6.09, 45.72], [3.7, 11.64, 45.51], [0.0, 8.49, 45.56], [0.68, 7.12, 45.49], [2.46, 4.12, 45.29], [4.89, 0.51, 45.08], [3.19, 14.34, 45.05], [2.42, 13.06, 45.02], [0.97, 9.99, 44.84], [2.24, 15.42, 44.82], [1.58, 2.01, 44.62], [1.61, 3.35, 44.56], [3.51, 5.44, 44.33], [1.23, 6.97, 44.15], [0.68, 11.77, 44.1], [4.23, 14.23, 44.03], [0.53, 1.18, 44.03], [1.62, 12.81, 43.94], [0.71, 4.04, 43.73], [2.21, 9.1, 43.68], [3.76, 10.92, 43.65], [2.22, 16.07, 43.64], [2.23, 7.75, 43.64], [4.81, 3.33, 43.2], [4.8, 11.69, 43.2], [1.18, 0.16, 43.19], [4.8, 1.98, 43.16], [3.3, 7.04, 43.13], [4.21, 14.95, 42.9], [3.16, 9.87, 42.83], [1.66, 13.48, 42.78], [3.27, 15.99, 42.74], [3.79, 4.11, 42.75], [0.88, 5.64, 42.56], [4.2, 7.7, 42.28], [4.24, 9.05, 42.28], [4.82, 12.31, 42.0], [3.45, 1.12, 41.98], [5.01, 14.7, 41.82], [0.6, 13.43, 41.77], [2.41, 10.47, 41.71], [4.99, 6.92, 41.5], [3.18, 3.97, 41.44], [2.42, 2.7, 41.39], [0.87, 16.28, 41.24], [2.24, 5.09, 41.21], [1.65, 8.35, 40.94], [1.62, 9.69, 40.93], [3.46, 11.76, 40.65], [1.21, 13.28, 40.46], [0.69, 1.41, 40.46], [4.24, 3.91, 40.43], [0.58, 7.53, 40.38], [1.62, 2.44, 40.32], [0.72, 10.35, 40.08], [2.21, 15.42, 40.05], [3.76, 0.55, 40.02], [2.22, 5.7, 40.01], [2.23, 14.07, 40.01], [4.81, 9.65, 39.57], [4.8, 1.32, 39.57], [1.18, 6.47, 39.56], [4.8, 8.29, 39.53], [3.3, 13.36, 39.5], [4.21, 4.58, 39.26], [3.16, 16.18, 39.2], [1.66, 3.11, 39.15], [3.27, 5.62, 39.11], [3.79, 10.43, 39.12], [0.88, 11.95, 38.93], [4.2, 14.02, 38.65], [4.24, 15.36, 38.64], [4.82, 1.94, 38.37], [3.45, 7.44, 38.34], [5.01, 4.32, 38.19], [0.6, 3.06, 38.14], [2.41, 0.1, 38.08], [4.99, 13.24, 37.87], [3.18, 10.28, 37.8], [2.42, 9.02, 37.76], [0.87, 5.91, 37.61], [2.24, 11.4, 37.58], [1.65, 14.66, 37.31], [1.62, 16.01, 37.3], [3.46, 1.39, 37.02], [1.21, 2.91, 36.82], [0.69, 7.73, 36.83], [4.24, 10.22, 36.8], [0.58, 13.84, 36.74], [1.62, 8.76, 36.68], [0.72, 16.67, 36.45], [2.21, 5.05, 36.42], [3.76, 6.87, 36.39], [2.22, 12.02, 36.37], [2.23, 3.7, 36.38], [4.81, 15.96, 35.93], [4.8, 7.63, 35.92], [1.19, 12.8, 35.93], [4.81, 14.6, 35.89], [3.3, 2.99, 35.87], [4.2, 10.9, 35.63], [3.15, 5.82, 35.55], [1.63, 9.53, 35.6], [3.27, 11.94, 35.47], [3.75, 0.01, 35.51], [0.84, 1.61, 35.24], [4.15, 3.65, 34.97], [4.2, 4.99, 34.98], [4.86, 8.27, 34.73], [3.41, 13.82, 34.75], [5.0, 10.65, 34.54], [0.64, 9.39, 34.57], [2.36, 6.4, 34.46], [4.89, 2.86, 34.16], [3.15, 16.58, 34.17], [2.37, 15.31, 34.05], [0.97, 12.22, 34.02], [2.22, 1.02, 33.97], [1.58, 4.24, 33.75], [1.61, 5.58, 33.67], [2.64, 7.44, 32.77], [1.36, 9.16, 33.33], [0.71, 13.95, 33.11], [4.24, 16.53, 33.22], [0.54, 3.46, 33.06], [1.61, 15.04, 32.94], [0.87, 6.25, 32.7], [2.29, 11.3, 32.73], [3.73, 13.15, 32.68], [2.21, 1.67, 32.76], [2.22, 9.9, 32.61], [4.83, 5.61, 32.2], [4.81, 13.93, 32.22], [1.16, 2.4, 32.31], [4.88, 4.24, 32.13], [3.16, 9.23, 31.89], [4.17, 0.54, 32.06], [3.46, 11.89, 32.24], [1.65, 15.67, 31.76], [3.25, 1.55, 31.88], [3.88, 6.43, 31.83], [5.09, 7.9, 32.48], [4.35, 9.83, 31.33], [4.31, 11.25, 31.41], [4.79, 14.55, 31.06], [4.55, 3.92, 30.0], [4.94, 0.25, 31.0], [0.5, 15.69, 30.78], [0.23, 9.12, 31.05]], "relaxed_positions_A": [[3.7, 1.94, 7.17], [4.63, 3.8, 7.64], [0.4, 1.13, 7.7], [3.01, 0.51, 8.78], [2.36, 3.05, 8.66], [3.93, 4.29, 9.49], [1.23, 1.48, 9.54], [4.84, 2.61, 10.43], [0.38, 5.33, 10.38], [3.03, 4.74, 11.3], [2.12, 1.96, 11.36], [1.36, 3.85, 12.44], [3.8, 1.07, 12.44], [2.14, 0.16, 13.53], [3.02, 2.94, 13.53], [0.33, 2.33, 14.51], [4.83, 5.12, 14.51], [1.29, 0.66, 15.37], [3.87, 3.44, 15.37], [2.25, 4.54, 16.22], [2.92, 1.76, 16.22], [0.44, 1.15, 17.2], [4.73, 3.93, 17.2], [3.95, 0.25, 18.29], [1.22, 3.03, 18.29], [4.73, 2.13, 19.39], [0.44, 4.91, 19.39], [2.92, 4.3, 20.36], [2.25, 1.52, 20.36], [3.87, 2.62, 21.22], [1.29, 5.4, 21.22], [4.83, 0.94, 22.08], [0.33, 3.72, 22.08], [3.02, 3.11, 23.06], [2.14, 0.33, 23.06], [1.36, 2.21, 24.15], [3.8, 4.99, 24.15], [2.17, 4.07, 25.31], [3.07, 1.33, 25.25], [0.34, 0.62, 26.46], [4.87, 3.44, 26.21], [1.25, 4.58, 27.13], [3.9, 1.83, 27.09], [2.27, 2.9, 27.94], [2.78, 0.24, 27.95], [0.47, 5.08, 28.99], [4.83, 2.19, 28.92], [1.53, 1.37, 29.59], [3.7, 7.5, 7.17], [4.63, 9.36, 7.64], [0.4, 6.69, 7.7], [3.01, 6.08, 8.78], [2.36, 8.61, 8.66], [3.93, 9.85, 9.49], [1.23, 7.04, 9.54], [4.84, 8.17, 10.43], [0.38, 10.89, 10.38], [3.03, 10.31, 11.3], [2.12, 7.52, 11.36], [1.36, 9.41, 12.44], [3.8, 6.63, 12.44], [2.14, 5.73, 13.53], [3.02, 8.51, 13.53], [0.33, 7.9, 14.51], [4.83, 10.68, 14.51], [1.29, 6.22, 15.37], [3.87, 9.0, 15.37], [2.25, 10.1, 16.22], [2.92, 7.32, 16.22], [0.44, 6.71, 17.2], [4.73, 9.49, 17.2], [3.95, 5.81, 18.29], [1.22, 8.59, 18.29], [4.73, 7.69, 19.39], [0.44, 10.47, 19.39], [2.92, 9.86, 20.36], [2.25, 7.08, 20.36], [3.87, 8.18, 21.22], [1.29, 10.96, 21.22], [4.83, 6.5, 22.08], [0.33, 9.28, 22.08], [3.02, 8.67, 23.06], [2.14, 5.89, 23.06], [1.36, 7.77, 24.15], [3.8, 10.55, 24.15], [2.15, 9.64, 25.25], [3.01, 6.85, 25.23], [0.28, 6.18, 26.17], [4.78, 9.02, 26.11], [1.2, 10.09, 27.02], [3.88, 7.36, 27.03], [2.11, 8.36, 27.8], [2.75, 5.82, 27.96], [0.33, 10.71, 28.72], [4.69, 7.81, 28.81], [1.35, 7.07, 29.5], [3.7, 13.06, 7.17], [4.63, 14.92, 7.64], [0.4, 12.25, 7.7], [3.01, 11.64, 8.78], [2.36, 14.17, 8.66], [3.93, 15.41, 9.49], [1.23, 12.6, 9.54], [4.84, 13.74, 10.43], [0.38, 16.45, 10.38], [3.03, 15.87, 11.3], [2.12, 13.08, 11.36], [1.36, 14.97, 12.44], [3.8, 12.19, 12.44], [2.14, 11.29, 13.53], [3.02, 14.07, 13.53], [0.33, 13.46, 14.51], [4.83, 16.24, 14.51], [1.29, 11.78, 15.37], [3.87, 14.56, 15.37], [2.25, 15.67, 16.22], [2.92, 12.88, 16.22], [0.44, 12.27, 17.2], [4.73, 15.06, 17.2], [3.95, 11.37, 18.29], [1.22, 14.15, 18.29], [4.73, 13.25, 19.39], [0.44, 16.03, 19.39], [2.92, 15.42, 20.36], [2.25, 12.64, 20.36], [3.87, 13.74, 21.22], [1.29, 16.52, 21.22], [4.83, 12.07, 22.08], [0.33, 14.85, 22.08], [3.02, 14.24, 23.06], [2.14, 11.46, 23.06], [1.36, 13.33, 24.15], [3.8, 16.12, 24.15], [2.16, 15.23, 25.3], [3.04, 12.44, 25.21], [0.32, 11.76, 26.03], [4.82, 14.63, 26.23], [1.28, 15.59, 27.17], [3.95, 12.86, 27.01], [2.19, 13.83, 27.78], [2.76, 11.32, 27.89], [0.99, 15.86, 29.37], [4.81, 13.36, 28.76], [1.4, 12.4, 29.39], [2.63, 14.9, 48.79], [3.06, 8.02, 48.33], [2.45, 6.86, 48.68], [0.33, 2.8, 47.61], [2.36, 9.22, 48.4], [1.86, 12.72, 48.08], [1.76, 14.15, 48.25], [3.88, 15.94, 47.98], [0.95, 0.92, 47.55], [0.71, 5.5, 47.81], [4.27, 8.01, 47.68], [1.07, 12.04, 47.25], [1.64, 6.45, 47.63], [0.56, 14.65, 47.6], [2.27, 2.82, 47.27], [3.89, 4.52, 47.2], [2.45, 9.99, 47.3], [2.11, 1.45, 47.23], [4.84, 13.89, 46.88], [4.86, 5.38, 46.87], [1.41, 10.76, 46.84], [5.05, 12.51, 46.72], [3.2, 0.67, 46.74], [4.38, 8.78, 46.54], [3.21, 3.52, 46.42], [1.77, 7.12, 46.44], [3.53, 9.9, 46.44], [3.83, 14.52, 46.29], [1.07, 16.17, 46.3], [4.15, 1.26, 45.9], [4.28, 2.62, 45.9], [4.87, 6.08, 45.69], [3.72, 11.64, 45.47], [0.02, 8.48, 45.52], [0.7, 7.12, 45.45], [2.48, 4.12, 45.26], [4.91, 0.51, 45.04], [3.21, 14.33, 45.01], [2.44, 13.05, 44.98], [0.99, 9.98, 44.8], [2.26, 15.42, 44.78], [1.6, 2.0, 44.58], [1.63, 3.35, 44.52], [3.53, 5.44, 44.3], [1.25, 6.96, 44.11], [0.71, 11.77, 44.06], [4.25, 14.23, 43.99], [0.55, 1.17, 43.99], [1.65, 12.8, 43.9], [0.73, 4.03, 43.69], [2.23, 9.1, 43.64], [3.78, 10.92, 43.61], [2.24, 16.07, 43.6], [2.25, 7.75, 43.6], [4.83, 3.32, 43.16], [4.82, 11.69, 43.17], [1.2, 0.15, 43.15], [4.82, 1.97, 43.13], [3.33, 7.04, 43.09], [4.23, 14.95, 42.86], [3.18, 9.86, 42.79], [1.68, 13.48, 42.74], [3.3, 15.98, 42.71], [3.81, 4.11, 42.71], [0.9, 5.63, 42.52], [4.22, 7.7, 42.24], [4.26, 9.04, 42.24], [4.84, 12.3, 41.96], [3.48, 1.11, 41.94], [5.03, 14.69, 41.78], [0.62, 13.42, 41.73], [2.43, 10.47, 41.67], [5.01, 6.92, 41.46], [3.2, 3.96, 41.4], [2.44, 2.7, 41.35], [0.89, 16.27, 41.2], [2.26, 5.08, 41.18], [1.67, 8.34, 40.9], [1.64, 9.69, 40.89], [3.49, 11.75, 40.61], [1.23, 13.28, 40.42], [0.71, 1.4, 40.43], [4.27, 3.9, 40.39], [0.6, 7.52, 40.34], [1.65, 2.44, 40.28], [0.75, 10.34, 40.04], [2.23, 15.42, 40.01], [3.78, 0.55, 39.98], [2.24, 5.7, 39.97], [2.25, 14.06, 39.97], [4.83, 9.64, 39.53], [4.82, 1.32, 39.53], [1.2, 6.47, 39.52], [4.82, 8.29, 39.49], [3.33, 13.35, 39.46], [4.23, 4.58, 39.22], [3.18, 16.18, 39.16], [1.68, 3.11, 39.11], [3.3, 5.61, 39.07], [3.81, 10.43, 39.08], [0.9, 11.95, 38.89], [4.22, 14.01, 38.61], [4.26, 15.36, 38.6], [4.84, 1.93, 38.33], [3.48, 7.43, 38.3], [5.03, 4.32, 38.15], [0.62, 3.05, 38.1], [2.43, 0.1, 38.04], [5.01, 13.23, 37.83], [3.2, 10.28, 37.77], [2.44, 9.01, 37.72], [0.89, 5.9, 37.57], [2.26, 11.4, 37.54], [1.67, 14.66, 37.27], [1.64, 16.0, 37.26], [3.49, 1.38, 36.98], [1.23, 2.9, 36.79], [0.71, 7.72, 36.79], [4.27, 10.22, 36.76], [0.6, 13.84, 36.71], [1.65, 8.75, 36.64], [0.75, 16.66, 36.41], [2.23, 5.05, 36.38], [3.78, 6.86, 36.35], [2.24, 12.01, 36.34], [2.25, 3.69, 36.34], [4.83, 15.95, 35.89], [4.82, 7.62, 35.88], [1.22, 12.8, 35.88], [4.83, 14.59, 35.85], [3.32, 2.98, 35.82], [4.22, 10.89, 35.59], [3.17, 5.81, 35.51], [1.66, 9.52, 35.55], [3.29, 11.93, 35.43], [3.77, 0.01, 35.46], [0.88, 1.61, 35.22], [4.18, 3.64, 34.93], [4.22, 4.99, 34.94], [4.89, 8.27, 34.69], [3.4, 13.83, 34.77], [5.03, 10.65, 34.5], [0.67, 9.38, 34.53], [2.38, 6.4, 34.42], [4.92, 2.85, 34.12], [3.16, 16.58, 34.13], [2.38, 15.3, 34.01], [1.0, 12.21, 33.99], [2.24, 1.02, 33.92], [1.6, 4.24, 33.7], [1.63, 5.57, 33.64], [2.64, 7.44, 32.75], [1.38, 9.15, 33.28], [0.73, 13.93, 33.07], [4.25, 16.51, 33.17], [0.55, 3.46, 33.02], [1.63, 15.02, 32.9], [0.88, 6.25, 32.67], [2.32, 11.28, 32.69], [3.73, 13.15, 32.64], [2.23, 1.67, 32.72], [2.24, 9.89, 32.57], [4.84, 5.61, 32.18], [4.82, 13.92, 32.19], [1.19, 2.4, 32.26], [4.88, 4.24, 32.1], [3.2, 9.22, 31.84], [4.19, 0.53, 32.02], [3.49, 11.88, 32.21], [1.67, 15.66, 31.72], [3.27, 1.54, 31.83], [3.89, 6.43, 31.8], [5.09, 7.9, 32.48], [4.39, 9.82, 31.3], [4.36, 11.25, 31.39], [4.81, 14.54, 31.02], [4.58, 3.88, 30.04], [4.98, 0.24, 30.96], [0.51, 15.67, 30.75], [0.27, 9.11, 31.01]], "largest_force_eV_per_A": 0.119}, "notes_on_the_results": {"known_limit": "An outer plane is only partly filled on LiB₃O₅(210) (which keeps BO of a plane of LiB₂O₄) and BiO₂(100) (which keeps Bi of a plane of Bi₂). Such a face's bare levels may be far from a real surface's, and so may the line-up where the crystals hardly bond. The comparison with measurements didn't count these among its partly filled polar planes. The crystals have begun to react or mix, which the values include, where atoms have lost at least half of their shortest bonds to their own crystal and are bonded to the other: 1 Li of LiB₃O₅ (from O to O). Our DFT code often warns that a k-mesh, which is shifted off Γ, lacks the crystal's symmetry. For 107 bulk crystals with that warning, the HSE06 gaps were within 0.1 eV of VASP's. Its effect on the slabs is untested.", "warnings": ["The joined cell has rearranged, moving an atom of Li in LiB₃O₅ by 1.6 Å, and another search could end elsewhere.", "Alone, the slab of LiB₃O₅ has rearranged, moving an atom of Li by 1.3 Å. Its bare levels are that slab's, and the work is measured against it."]}, "run_times": ["structure search with the learned potential PET-MAD and D3 (324 atoms): 1,497 s on 16 vCPUs (Intel Xeon).", "r²SCAN+rVV10 potentials and edges of a bulk crystal in our DFT code, 2 runs (12 to 36 atoms): 8 to 20 s each on 16 vCPUs (AMD EPYC).", "HSE06 band edges of a bulk crystal in our DFT code (12 atoms): 13 s on 16 vCPUs (AMD EPYC).", "HSE06 band edges of a bulk crystal in our DFT code (36 atoms): 11 s on 60 vCPUs (AMD EPYC).", "r²SCAN+rVV10 relaxation of a slab in our DFT code, 3 runs (144 to 324 atoms): 149 to 2,556 s each on 16 vCPUs (AMD EPYC).", "r²SCAN+rVV10 single point of a slab in our DFT code, 3 runs (144 to 324 atoms): 116 to 361 s each on 16 vCPUs (AMD EPYC, Intel Xeon)."]}